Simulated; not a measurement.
{"series": "Adsorption of HfCl4 on monoclinic HfO₂(-111)", "what_changes": "how the surface is ended", "about": "These values are gathered from the members' own records, and the series may have further members that aren't given here. A pair of members is compared in the methods that have both. The methods disagree on it if two put it in opposite orders, each by more than any stated margin, and it's otherwise too close to tell if one is within that margin. Signs are counted likewise. A percentage is null where the mean size is within the margin. Agreement between methods doesn't show that they're right.", "quantities": [{"quantity": "adsorption energy, in eV", "methods_and_checks": ["Plane-wave PAW DFT, with one adsorbate in a periodic slab's cell. A learned potential proposed the poses, r²SCAN+rVV10 relaxed the best, and the other functionals took its lowest structure, which they relaxed again on metals and left as it was elsewhere, so another form may be lower in them. Each value is for the lowest structure found in which the adsorbate stays whole, counted from the clean slab and the free adsorbate, and is negative for binding. A member that reacted in every start, or in effect in its lowest structure, is missing. Reactions weren't searched for and no barrier was calculated, so a member with no remark on a lower product may be only metastable too. Members can also differ in their cell, as each one's coverage shows, and unlike surfaces in their slab's thickness and in how fully they're ended."], "members": [{"member": "bare monoclinic HfO₂(-111)", "note": "0.8 per nm²; Hf bonded to the surface's O at 1.99 Å, with 1 Hf–Cl bond much stretched; its class is unchecked against measurements; its own record has a doubt", "r²SCAN+rVV10": -3.48, "rev-vdW-DF2": -2.89, "RPBE-D3": -2.49, "HSE06-D3": -3.72, "ωB97M-V": -3.75}, {"member": "chlorinated monoclinic HfO₂(-111), with 2.3 terminal Cl and 6.9 bridging Cl per nm²", "note": "0.8 per nm²; Hf bonded to the surface's Cl at 2.82 Å; its class is unchecked against measurements", "r²SCAN+rVV10": -0.55, "rev-vdW-DF2": -0.44, "RPBE-D3": -0.42, "HSE06-D3": -0.78, "ωB97M-V": -0.63}, {"member": "fluorinated monoclinic HfO₂(-111), with 18.3 F per nm²", "note": "0.8 per nm²; Cl bonded to the surface's Hf at 2.48 Å, with 1 Hf–Cl bond much stretched, with 3 Hf–F bonds of the slab opened; counted from a metastable form of the clean slab; its class is unchecked against measurements; its own record has a doubt", "r²SCAN+rVV10": -1.52, "rev-vdW-DF2": -1.1, "RPBE-D3": -0.78, "HSE06-D3": -1.71, "ωB97M-V": -1.63}, {"member": "hydroxylated monoclinic HfO₂(-111), with 2.3 terminal OH and 2.3 bridging OH per nm²", "note": "0.8 per nm²; Hf bonded to the surface's O at 2.01 Å, hydrogen-bonded, with 1 Hf–Cl bond much stretched, with 1 Hf–O bond of the slab opened; the search also met a lower product of a reaction, at -3.20 eV in r²SCAN+rVV10; its class is unchecked against measurements; its own record has a doubt", "r²SCAN+rVV10": -3.18, "rev-vdW-DF2": -2.65, "RPBE-D3": -2.37, "HSE06-D3": -3.42, "ωB97M-V": -3.36}, {"member": "hydroxylated monoclinic HfO₂(-111), with 2.3 terminal OH, 2.3 bridging OH and 2.3 H₂O per nm²", "note": "0.8 per nm²; Hf bonded to the surface's O at 2.11 Å, hydrogen-bonded, with 1 O–H bond of the slab opened; its class is unchecked against measurements", "r²SCAN+rVV10": -2.85, "rev-vdW-DF2": -2.27, "RPBE-D3": -1.99, "HSE06-D3": -3.01, "ωB97M-V": -3.05}], "agreement": {"margin": 0.05, "all methods": {"on_each_member's_sign": {"agree": 5, "disagree": 0}, "on_each_pair's_order": {"agree": 10, "disagree": 0}}, "rev-vdW-DF2 against r²SCAN+rVV10": {"on_each_member's_sign": {"agree": 5, "disagree": 0}, "on_each_pair's_order": {"agree": 10, "disagree": 0}, "mean_difference": 0.446, "mean_absolute_difference_as_percent_of_the_mean_size": 19.3, "mean_absolute_difference_in_changes_between_members_as_percent_of_their_mean_size": 14.9}, "RPBE-D3 against r²SCAN+rVV10": {"on_each_member's_sign": {"agree": 5, "disagree": 0}, "on_each_pair's_order": {"agree": 10, "disagree": 0}, "mean_difference": 0.706, "mean_absolute_difference_as_percent_of_the_mean_size": 30.5, "mean_absolute_difference_in_changes_between_members_as_percent_of_their_mean_size": 24.5}, "HSE06-D3 against r²SCAN+rVV10": {"on_each_member's_sign": {"agree": 5, "disagree": 0}, "on_each_pair's_order": {"agree": 10, "disagree": 0}, "mean_difference": -0.212, "mean_absolute_difference_as_percent_of_the_mean_size": 9.2, "mean_absolute_difference_in_changes_between_members_as_percent_of_their_mean_size": 2.8}, "ωB97M-V against r²SCAN+rVV10": {"on_each_member's_sign": {"agree": 5, "disagree": 0}, "on_each_pair's_order": {"agree": 10, "disagree": 0}, "mean_difference": -0.168, "mean_absolute_difference_as_percent_of_the_mean_size": 7.3, "mean_absolute_difference_in_changes_between_members_as_percent_of_their_mean_size": 6.2}}}]}